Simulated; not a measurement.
{"material": "amorphous Al₅₉Si₂₃Y₁₈ oxide", "family": "silicate, aluminate and oxynitride glasses", "design": {"Al": 59, "Mg": 0, "Sr": 0, "La": 0, "Y": 18, "Sc": 0, "Ta": 0, "Ti": 0, "nitrogen": 0}, "nominal_atomic_percent": {"Al": 22.56, "Si": 8.79, "Y": 6.88, "O": 61.76}, "method": "One small cell of this glass, which a learned potential quenched from the melt. r²SCAN in the DFT code relaxed the atoms without spin, in a cell whose volume the potential had set, and HSE06 was run on the result. A gap lies between a cell's highest filled and lowest empty levels at Γ, so tail and defect states count. The formation energy is from the elements' crystals and O₂ and N₂ molecules, with no correction. The quench is many orders of magnitude faster than any real melt's, and the glass has no hydrogen or pores, so a deposited film may be denser or lighter. This composition may crystallise or unmix when it is really melted.", "check_against_measurements": "None of these values has been checked against measurements.", "atoms_in_the_cell": {"Al": 18, "O": 50, "Si": 7, "Y": 6}, "shows_crystalline_order": false, "formation_energy_ev_per_atom": -3.191, "r2scan_gap_ev": 4.256, "hse06_gap_ev": 5.339, "relaxation": {"converged": true, "steps": 8, "energy_change_ev": -0.073, "largest_force_left_ev_per_angstrom": 0.022}, "structure_from_the_learned_potential": {"cubic_cell_side_angstrom": 10.093, "positions_angstrom": {"Al": [[9.903, 1.089, 0.852], [5.841, 8.106, 8.38], [7.964, 6.258, 9.88], [5.534, 4.365, 0.611], [1.706, 2.403, 8.54], [5.715, 7.444, 2.408], [6.462, 6.963, 5.244], [8.789, 6.981, 2.889], [8.304, 3.846, 1.654], [7.521, 9.032, 0.739], [6.205, 3.773, 8.205], [4.391, 5.278, 3.047], [0.426, 4.657, 6.951], [10.047, 7.7, 7.754], [0.458, 2.915, 3.937], [8.437, 4.446, 4.714], [5.651, 2.633, 3.092], [2.854, 4.998, 10.086]], "O": [[3.842, 4.213, 1.365], [9.054, 2.72, 0.356], [1.46, 9.314, 4.572], [6.303, 0.235, 0.683], [1.743, 5.968, 0.942], [7.376, 7.954, 2.195], [9.349, 4.31, 8.228], [0.381, 1.115, 2.642], [7.433, 2.49, 8.3], [0.28, 6.135, 3.285], [2.82, 1.34, 7.602], [5.109, 3.082, 9.424], [2.764, 5.902, 3.365], [9.621, 8.559, 3.111], [5.266, 6.696, 3.99], [3.249, 6.222, 6.185], [1.846, 9.216, 1.882], [2.068, 3.491, 9.833], [4.346, 8.869, 8.756], [9.192, 8.933, 6.781], [7.353, 3.617, 5.8], [8.987, 9.825, 0.458], [6.566, 3.455, 1.794], [6.852, 7.706, 9.776], [9.266, 6.989, 9.068], [6.717, 9.522, 7.755], [1.332, 1.126, 10.071], [1.354, 8.769, 7.92], [8.477, 5.622, 1.422], [7.892, 6.121, 4.41], [5.462, 1.863, 6.484], [6.677, 1.753, 4.099], [8.023, 0.953, 6.061], [3.788, 5.91, 8.892], [0.438, 6.399, 6.645], [4.617, 3.773, 3.958], [6.993, 8.595, 5.341], [10.059, 4.106, 5.32], [4.684, 8.788, 2.062], [1.357, 3.799, 2.633], [5.682, 6.858, 7.042], [4.971, 4.407, 7.067], [4.551, 1.397, 2.51], [10.091, 1.878, 8.035], [8.895, 3.461, 3.263], [6.776, 4.984, 9.429], [1.624, 2.032, 4.935], [1.906, 3.784, 7.271], [3.799, 0.625, 0.344], [5.413, 5.913, 1.642]], "Si": [[8.94, 2.839, 8.714], [6.871, 2.059, 5.651], [1.477, 5.444, 2.441], [7.708, 9.493, 6.451], [4.293, 5.87, 7.328], [0.796, 9.536, 3.046], [4.889, 0.166, 1.477]], "Y": [[1.709, 7.092, 4.989], [3.468, 2.95, 5.94], [2.378, 9.096, 9.822], [0.962, 0.385, 6.464], [2.625, 2.231, 1.479], [5.077, 0.953, 8.557]]}}, "structure_relaxed_by_dft": {"cubic_cell_side_angstrom": 10.093, "positions_angstrom": {"Al": [[9.9, 1.062, 0.85], [5.846, 8.104, 8.391], [7.989, 6.241, 9.85], [5.537, 4.362, 0.588], [1.713, 2.393, 8.556], [5.708, 7.446, 2.398], [6.443, 6.984, 5.242], [8.777, 7.01, 2.918], [8.309, 3.844, 1.651], [7.513, 9.025, 0.733], [6.205, 3.752, 8.19], [4.381, 5.272, 3.031], [0.435, 4.675, 6.958], [10.066, 7.717, 7.745], [0.463, 2.941, 3.946], [8.444, 4.454, 4.721], [5.651, 2.634, 3.072], [2.86, 4.978, 0.001]], "O": [[3.853, 4.2, 1.368], [9.082, 2.708, 0.369], [1.47, 9.345, 4.58], [6.29, 0.228, 0.662], [1.735, 5.946, 0.929], [7.369, 7.959, 2.199], [9.355, 4.328, 8.244], [0.387, 1.1, 2.634], [7.442, 2.482, 8.339], [0.277, 6.16, 3.275], [2.827, 1.355, 7.591], [5.102, 3.078, 9.411], [2.752, 5.899, 3.365], [9.585, 8.579, 3.21], [5.262, 6.704, 3.984], [3.246, 6.229, 6.194], [1.768, 9.134, 1.872], [2.073, 3.469, 9.853], [4.357, 8.869, 8.759], [9.209, 8.949, 6.767], [7.365, 3.617, 5.814], [8.992, 9.796, 0.464], [6.571, 3.455, 1.774], [6.862, 7.689, 9.774], [9.299, 7.011, 9.073], [6.732, 9.508, 7.752], [1.333, 1.108, 10.068], [1.382, 8.775, 7.896], [8.477, 5.612, 1.402], [7.883, 6.122, 4.428], [5.48, 1.878, 6.503], [6.671, 1.756, 4.093], [8.024, 0.963, 6.052], [3.778, 5.892, 8.883], [0.435, 6.416, 6.62], [4.617, 3.77, 3.948], [6.996, 8.604, 5.338], [10.059, 4.106, 5.331], [4.67, 8.781, 2.037], [1.353, 3.808, 2.632], [5.678, 6.864, 7.047], [4.975, 4.414, 7.057], [4.559, 1.39, 2.496], [0.007, 1.884, 8.047], [8.888, 3.465, 3.272], [6.773, 4.982, 9.402], [1.629, 2.057, 4.939], [1.904, 3.793, 7.298], [3.783, 0.621, 0.345], [5.398, 5.919, 1.628]], "Si": [[8.956, 2.845, 8.722], [6.869, 2.067, 5.641], [1.467, 5.451, 2.436], [7.722, 9.503, 6.448], [4.291, 5.865, 7.327], [0.775, 9.531, 3.06], [4.883, 0.16, 1.464]], "Y": [[1.72, 7.12, 4.982], [3.449, 2.956, 5.95], [2.37, 9.079, 9.837], [0.953, 0.391, 6.469], [2.612, 2.221, 1.494], [5.093, 0.934, 8.566]]}}, "run_times": ["a learned potential's quench at 7 K/ps in LAMMPS, 4 melts to a run, 4 runs (400 atoms): 2,677 to 2,931 s each on 4 vCPUs (Intel Xeon).", "a learned potential's quench of 6 small cells in LAMMPS (81 atoms): 241 s on 4 vCPUs (AMD EPYC).", "r²SCAN relaxation, 6 runs (81 atoms): 24 to 74 s each on 16 vCPUs (AMD EPYC, Intel Xeon).", "r²SCAN single point, 6 runs (81 atoms): 6 to 12 s each on 16 vCPUs (AMD EPYC, Intel Xeon).", "HSE06 single point, 6 runs (81 atoms): 11 to 31 s each on 16 vCPUs (AMD EPYC, Intel Xeon)."]}